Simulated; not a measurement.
{"series": "Wet etching by F⁻, with 6 further water molecules: Si–SiH₃, with H or OH on the centre", "what_changes": "the number of OH groups on the centre", "about": "These values are gathered from the members' own records, and the series may have further members that aren't given here. A pair of members is compared in the methods that have both. The methods disagree on it if two put it in opposite orders, each by more than any stated margin, and it's otherwise too close to tell if one is within that margin. Signs are counted likewise. A percentage is null where the mean size is within the margin. Agreement between methods doesn't show that they're right.", "quantities": [{"quantity": "the free-energy barrier at 25 °C, in kJ/mol, as the largest rise from the separate reactants, their complex or an intermediate", "methods_and_checks": ["Each cluster is a free molecule, whose name gives the bond that breaks after a dash, or as atoms 1 and 2 of its SMILES, and one step's rate isn't a film's etch rate. The functionals' values are def2-TZVPD single points by PySCF 2.15.1, in SMD water unless another continuum is named, on B3LYP-D4's structures, which a learned potential proposed, and with B3LYP-D4's vibrations. Any CCSD(T) is Psi4 1.11's DLPNO, with MP2's correction to the basis limit and ωB97M-V's solvation. The separate reactants are the cluster alone, and the etchant with its waters, each at 1 mol/L but for water, which is pure. Every method's barrier is along the path whose top is the lowest found by ωB97M-V, though it may start from a minimum beside that path, and every method's highest free energy is on that same path, which needn't be the lowest by the other methods. These calculations missed their check against measurements. ωB97M-V's barriers are 13 kJ/mol (17%) off on average for molecules in water, and order 49 of 53 clearly different pairs rightly, but its differences are about as far off as the measured ones are large. Against films' etch rates it's 27 kJ/mol (30%) off for Si, Ge and their compounds, and 44 (54%) too low for metals' oxides. It orders only 24 of 35 clear pairs of films rightly, and wrongly makes nitride faster than silica in dilute HF, and Ge slower than Si in H₂O₂."], "members": [{"member": "SiH₃–SiH₃", "note": "Associative. Its record lists a doubt.", "ωB97M-V": 99.4, "PBE0-D3(BJ)": 106.9, "r²SCAN-D4": 106.4, "LC-ωPBE-D3(BJ)": 124.8, "CCSD(T)": 109.7, "ωB97M-V in C-PCM": 89.8}, {"member": "Si(OH)₃–SiH₃", "note": "Associative.", "ωB97M-V": 58.4, "PBE0-D3(BJ)": 58.9, "r²SCAN-D4": 57.6, "LC-ωPBE-D3(BJ)": 81.7, "ωB97M-V in C-PCM": 43.3}], "agreement": {"margin": 4.0, "all methods": {"on_each_member's_sign": {"agree": 2, "disagree": 0}, "on_each_pair's_order": {"agree": 1, "disagree": 0}}, "PBE0-D3(BJ) against ωB97M-V": {"on_each_member's_sign": {"agree": 2, "disagree": 0}, "on_each_pair's_order": {"agree": 1, "disagree": 0}, "mean_difference": 4.0, "mean_absolute_difference_as_percent_of_the_mean_size": 5.1, "mean_absolute_difference_in_changes_between_members_as_percent_of_their_mean_size": 17.1}, "r²SCAN-D4 against ωB97M-V": {"on_each_member's_sign": {"agree": 2, "disagree": 0}, "on_each_pair's_order": {"agree": 1, "disagree": 0}, "mean_difference": 3.1, "mean_absolute_difference_as_percent_of_the_mean_size": 4.9, "mean_absolute_difference_in_changes_between_members_as_percent_of_their_mean_size": 19.0}, "LC-ωPBE-D3(BJ) against ωB97M-V": {"on_each_member's_sign": {"agree": 2, "disagree": 0}, "on_each_pair's_order": {"agree": 1, "disagree": 0}, "mean_difference": 24.3, "mean_absolute_difference_as_percent_of_the_mean_size": 30.9, "mean_absolute_difference_in_changes_between_members_as_percent_of_their_mean_size": 5.1}, "ωB97M-V in C-PCM against ωB97M-V": {"on_each_member's_sign": {"agree": 2, "disagree": 0}, "on_each_pair's_order": {"agree": 1, "disagree": 0}, "mean_difference": -12.4, "mean_absolute_difference_as_percent_of_the_mean_size": 15.7, "mean_absolute_difference_in_changes_between_members_as_percent_of_their_mean_size": 13.4}}}, {"quantity": "the path's highest free energy above the separate reactants at 25 °C, in kJ/mol", "methods_and_checks": ["Each cluster is a free molecule, whose name gives the bond that breaks after a dash, or as atoms 1 and 2 of its SMILES, and one step's rate isn't a film's etch rate. The functionals' values are def2-TZVPD single points by PySCF 2.15.1, in SMD water unless another continuum is named, on B3LYP-D4's structures, which a learned potential proposed, and with B3LYP-D4's vibrations. Any CCSD(T) is Psi4 1.11's DLPNO, with MP2's correction to the basis limit and ωB97M-V's solvation. The separate reactants are the cluster alone, and the etchant with its waters, each at 1 mol/L but for water, which is pure. Every method's barrier is along the path whose top is the lowest found by ωB97M-V, though it may start from a minimum beside that path, and every method's highest free energy is on that same path, which needn't be the lowest by the other methods. These calculations missed their check against measurements. ωB97M-V's barriers are 13 kJ/mol (17%) off on average for molecules in water, and order 49 of 53 clearly different pairs rightly, but its differences are about as far off as the measured ones are large. Against films' etch rates it's 27 kJ/mol (30%) off for Si, Ge and their compounds, and 44 (54%) too low for metals' oxides. It orders only 24 of 35 clear pairs of films rightly, and wrongly makes nitride faster than silica in dilute HF, and Ge slower than Si in H₂O₂."], "members": [{"member": "SiH₃–SiH₃", "ωB97M-V": 99.4, "PBE0-D3(BJ)": 106.9, "r²SCAN-D4": 106.4, "LC-ωPBE-D3(BJ)": 124.8, "CCSD(T)": 109.7, "ωB97M-V in C-PCM": 89.8}, {"member": "Si(OH)₃–SiH₃", "ωB97M-V": 58.4, "PBE0-D3(BJ)": 58.9, "r²SCAN-D4": 57.6, "LC-ωPBE-D3(BJ)": 81.7, "ωB97M-V in C-PCM": 43.3}], "agreement": {"margin": 4.0, "all methods": {"on_each_member's_sign": {"agree": 2, "disagree": 0}, "on_each_pair's_order": {"agree": 1, "disagree": 0}}, "PBE0-D3(BJ) against ωB97M-V": {"on_each_member's_sign": {"agree": 2, "disagree": 0}, "on_each_pair's_order": {"agree": 1, "disagree": 0}, "mean_difference": 4.0, "mean_absolute_difference_as_percent_of_the_mean_size": 5.1, "mean_absolute_difference_in_changes_between_members_as_percent_of_their_mean_size": 17.1}, "r²SCAN-D4 against ωB97M-V": {"on_each_member's_sign": {"agree": 2, "disagree": 0}, "on_each_pair's_order": {"agree": 1, "disagree": 0}, "mean_difference": 3.1, "mean_absolute_difference_as_percent_of_the_mean_size": 4.9, "mean_absolute_difference_in_changes_between_members_as_percent_of_their_mean_size": 19.0}, "LC-ωPBE-D3(BJ) against ωB97M-V": {"on_each_member's_sign": {"agree": 2, "disagree": 0}, "on_each_pair's_order": {"agree": 1, "disagree": 0}, "mean_difference": 24.3, "mean_absolute_difference_as_percent_of_the_mean_size": 30.9, "mean_absolute_difference_in_changes_between_members_as_percent_of_their_mean_size": 5.1}, "ωB97M-V in C-PCM against ωB97M-V": {"on_each_member's_sign": {"agree": 2, "disagree": 0}, "on_each_pair's_order": {"agree": 1, "disagree": 0}, "mean_difference": -12.4, "mean_absolute_difference_as_percent_of_the_mean_size": 15.7, "mean_absolute_difference_in_changes_between_members_as_percent_of_their_mean_size": 13.4}}}]}